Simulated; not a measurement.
{"title": "O dissolved in CoAl, between its sites and at its vacancies", "series": ["Light impurities in CoAl, at Al vacancies", "Light impurities in CoAl, at Co vacancies", "Light impurities in CoAl, between the sites", "O in intermetallic compounds, at vacancies", "O in intermetallic compounds, between the sites"], "method": "Plane-wave PAW DFT in VASP 6.6.1, in a neutral periodic cell of the ideal crystal, of fixed size, with no spin–orbit coupling. The supercells have no spin, though PBEsol tested the guest's main structures for a moment. The learned potentials PET-MAD-S 1.6 and PET-OMAD-S 1.0 proposed structures and shaped the optimiser's steps, and give none of the values. r²SCAN relaxed them with quicker settings: a coarse 2×2×2 k-mesh, a smearing of 0.2 eV, a cutoff of 400 eV, and softer PAW datasets, some with fewer semicore shells. Those also gave the guest's force constants, by central differences with the host held still. Its final energies are single points at 500 eV, with the recommended or harder datasets, on a 5×5×5 mesh in the coarse mesh's density (Harris's energy), extrapolated from a smearing of 0.1 eV to none. For those each structure was given any symmetry that it had within 0.1 Å, and stretched to those datasets' lattice, which was relaxed at 800 eV. r²SCAN+rVV10, PBEsol and RPBE gave single points at those structures on the coarse mesh, stretched to each one's own lattice (for r²SCAN+rVV10 only to first order, by the pressure), and take r²SCAN's correction for the mesh and its force constants. Each relaxed its own gases and elements.", "search": "Each potential relaxed the guest from starts all over the crystal and within 2.8 Å of each vacancy, and shook the lowest forms. Forms with a neighbour of another element in the vacancy, and the guest at that neighbour's site, were also sought. r²SCAN screened the unlike low ones by single points, and relaxed the likeliest. A lower form can be missed, and the guest meets no other defect or guest. Twenty random cases were searched again, harder and from another seed but with the same potentials. They gave no lower interstitial, and one trap that was 0.04 eV lower. ", "definitions": "A solution energy is that of putting one guest atom in the crystal, in the lowest form found, and is positive where that costs energy. It's static unless it has the zero-point energies, of the guest and the gas alone. At a vacancy the guest may take the empty site or lie beside it, and the removed atom joins its own pure element (face-centred cubic Al; hexagonal close-packed Co), so those energies are lower in a crystal that is poor in that element, and the sites are not for one equilibrium. A binding energy is that gained when an interstitial guest meets a vacancy that is already there. A solubility is the guests per host atom in equilibrium with 1 bar of each named gas, for an ideal gas and guests that don't meet. Above about −2 it only says how far the guest's activity must fall for the solution to be dilute, and any compound that the guest forms with the host would cap it. Values at a temperature count the guest's own harmonic vibrations and its equivalent places, but not the host's vibrations, expansion, melting or changes of phase, which can be worth a decade or two. A relaxation volume is the defect's swelling of the crystal at a fixed shape: the rise in the cell's pressure times its volume, over the bulk modulus for an even scaling of the perfect crystal. A free crystal's can differ much where the crystal is anisotropic or its atoms shift under pressure, and a small one even in sign. The strain energy is roughly what the even swelling would release, and hasn't been taken off.", "known_errors": "We found no sound measurement for this sort of guest and host, so these values are unchecked. In tests, a still finer mesh moved solution and binding energies by up to 0.07 eV (6%) in eight cases, harder datasets at 600 eV by up to 0.04 eV (1%) in six, and a self-consistent density moved five solution energies by up to 0.03 eV (1%). Seventeen metals' vacancies were within 3% of a second program's. The fine mesh's own correction can be 0.6 eV (20 to 60%), so the other methods, which borrow it, aren't wholly independent. The cell's size wasn't tested. Relaxation volumes come from the coarse mesh, and were up to 12% off for five interstitials, and probably about 20% for copper's vacancy, though one doubtful test gave 50%.", "doubts": ["In tests with spin in another program, r²SCAN gave this crystal moments, alone or around a vacancy, which are probably an error of that functional. These runs leave them out.", "Some of these results are doubtful; see the notes after them."], "host": {"name": "CoAl", "structure": "CsCl type", "space_group": "Pm-3m (221)", "r²SCAN lattice constants, Å": [2.822, 2.822, 2.822], "r²SCAN bulk modulus, under a uniform stretch with no relaxation, GPa": 198, "supercell": "108 sites, about 12 Å or more from their images", "formation energy, eV per atom": {"r²SCAN": -0.57, "r²SCAN+rVV10": -0.56, "PBEsol": -0.63, "RPBE": -0.58}, "r²SCAN mean Bader charges, e": {"Co": -2.05, "Al": 2.05}}, "forms": {"as an interstitial": {"solution energy, eV": {"from O₂ gas": {"static": {"r²SCAN": 0.15, "r²SCAN+rVV10": 0.05, "PBEsol": -0.1, "RPBE": 0.38}, "with zero-point energies": {"r²SCAN": 0.17, "r²SCAN+rVV10": 0.07, "PBEsol": -0.08, "RPBE": 0.41}}, "from H₂O, leaving H₂": {"static": {"r²SCAN": 2.64, "r²SCAN+rVV10": 2.54, "PBEsol": 2.53, "RPBE": 2.75}, "with zero-point energies": {"r²SCAN": 2.41, "r²SCAN+rVV10": 2.31, "PBEsol": 2.31, "RPBE": 2.53}}}, "agreement": "r²SCAN, r²SCAN+rVV10, PBEsol and RPBE put the static solution energy from O₂ gas from -0.10 to 0.38 eV, a spread of 320% of r²SCAN's value, and differ on its sign.", "log₁₀ of the solubility in this form": {"under O₂": {"100 °C": {"r²SCAN": -6.3, "r²SCAN+rVV10": -5.0, "PBEsol": -2.9, "RPBE": -9.5}, "400 °C": {"r²SCAN": -5.3, "r²SCAN+rVV10": -4.6, "PBEsol": -3.4, "RPBE": -7.1}, "800 °C": {"r²SCAN": -4.8, "r²SCAN+rVV10": -4.3, "PBEsol": -3.6, "RPBE": -5.9}}, "under H₂O and H₂": {"100 °C": {"r²SCAN": -34.6, "r²SCAN+rVV10": -33.3, "PBEsol": -33.3, "RPBE": -36.3}, "400 °C": {"r²SCAN": -19.8, "r²SCAN+rVV10": -19.1, "PBEsol": -19.1, "RPBE": -20.7}, "800 °C": {"r²SCAN": -12.8, "r²SCAN+rVV10": -12.4, "PBEsol": -12.4, "RPBE": -13.4}}}, "r²SCAN's lowest form": {"form": "The guest lies 1.41 Å from the nearest site, which is one of Co.", "guest's nearest atoms' distances, Å": {"Co": [1.81, 1.81], "Al": [1.99, 1.99, 1.99, 1.99]}, "guest's Bader charge, e": -1.65, "guest's Bader volume, Å³": 9.2, "quanta of the guest's vibrations, meV": [24, 24, 99], "relaxation volume, Å³": 9.7, "strain energy of the fixed cell, eV": 0.05, "atoms around the guest (x y z from it, Å)": "Co 1.81 0.00 0.00; Co -1.81 0.00 0.00; Al 0.00 1.40 -1.40; Al 0.00 1.40 1.40; Al 0.00 -1.40 -1.40; Al 0.00 -1.40 1.40; Co -1.44 -2.81 0.00; Co -1.44 0.00 2.81; Co 1.44 2.81 0.00; Co 1.44 0.00 -2.81; Co -1.44 0.00 -2.81; Co -1.44 2.81 0.00; Co 1.44 0.00 2.81; Co 1.44 -2.81 0.00"}}, "at the Al vacancy": {"lone vacancy's formation energy, eV": {"r²SCAN": 3.24, "r²SCAN+rVV10": 3.32, "PBEsol": 3.2, "RPBE": 2.81}, "solution energy, with the making of the vacancy, eV": {"from O₂ gas": {"static": {"r²SCAN": 1.48, "r²SCAN+rVV10": 1.4, "PBEsol": 1.08, "RPBE": 1.39}, "with zero-point energies": {"r²SCAN": 1.5, "r²SCAN+rVV10": 1.43, "PBEsol": 1.1, "RPBE": 1.42}}, "from H₂O, leaving H₂": {"static": {"r²SCAN": 3.96, "r²SCAN+rVV10": 3.89, "PBEsol": 3.71, "RPBE": 3.75}, "with zero-point energies": {"r²SCAN": 3.74, "r²SCAN+rVV10": 3.66, "PBEsol": 3.49, "RPBE": 3.54}}}, "binding energy, eV": {"static": {"r²SCAN": 1.91, "r²SCAN+rVV10": 1.96, "PBEsol": 2.02, "RPBE": 1.8}, "with zero-point energies": {"r²SCAN": 1.9, "r²SCAN+rVV10": 1.96, "PBEsol": 2.01, "RPBE": 1.8}}, "agreement": "r²SCAN, r²SCAN+rVV10, PBEsol and RPBE put the static binding energy from 1.80 to 2.02 eV, a spread of 12% of r²SCAN's value.", "log₁₀ of the vacancies per host atom that would trap half of the guests": {"100 °C": {"r²SCAN": -26.6, "r²SCAN+rVV10": -27.4, "PBEsol": -28.1, "RPBE": -25.2}, "400 °C": {"r²SCAN": -15.1, "r²SCAN+rVV10": -15.5, "PBEsol": -16.0, "RPBE": -14.3}, "800 °C": {"r²SCAN": -9.8, "r²SCAN+rVV10": -10.1, "PBEsol": -10.3, "RPBE": -9.3}}, "in r²SCAN": {"form": "The guest lies 1.16 Å from the nearest site, which is one of Co. Site with no atom of its own within 0.7 Å: Co (1.2 Å from the guest). An atom of Co (3.1 Å from the guest) stands on a site of Al.", "guest's nearest atoms' distances, Å": {"Co": [1.9], "Al": [1.92, 1.95, 1.96, 1.96]}, "guest's Bader charge, e": -1.68, "guest's Bader volume, Å³": 10.8, "quanta of the guest's vibrations, meV": [44, 50, 61], "relaxation volume, Å³": -0.5, "strain energy of the fixed cell, eV": 0.0, "atoms around the guest (x y z from it, Å)": "Co 1.90 0.00 0.00; Al 0.11 1.36 1.36; Al 0.19 -1.37 -1.37; Al 0.20 -1.38 1.37; Al 0.20 1.37 -1.38; Co -1.18 -2.89 0.00; Co -1.18 0.00 -2.89; Co -1.19 0.01 2.90; Co -1.19 2.90 0.01; Co -2.51 1.34 1.34; Al -2.53 -1.31 1.36; Al -2.53 1.36 -1.31; Al -2.55 -1.38 -1.38; Co 1.66 0.00 2.81; Co 1.66 2.81 0.00; Co 1.66 -2.82 0.00; Co 1.66 0.00 -2.82"}}, "at the Co vacancy": {"lone vacancy's formation energy, eV": {"r²SCAN": 1.02, "r²SCAN+rVV10": 1.07, "PBEsol": 1.1, "RPBE": 0.94}, "solution energy, with the making of the vacancy, eV": {"from O₂ gas": {"static": {"r²SCAN": -0.97, "r²SCAN+rVV10": -1.05, "PBEsol": -0.92, "RPBE": -0.54}, "with zero-point energies": {"r²SCAN": -0.94, "r²SCAN+rVV10": -1.02, "PBEsol": -0.89, "RPBE": -0.51}}, "from H₂O, leaving H₂": {"static": {"r²SCAN": 1.52, "r²SCAN+rVV10": 1.44, "PBEsol": 1.72, "RPBE": 1.82}, "with zero-point energies": {"r²SCAN": 1.29, "r²SCAN+rVV10": 1.21, "PBEsol": 1.5, "RPBE": 1.61}}}, "binding energy, eV": {"static": {"r²SCAN": 2.14, "r²SCAN+rVV10": 2.17, "PBEsol": 1.91, "RPBE": 1.86}, "with zero-point energies": {"r²SCAN": 2.14, "r²SCAN+rVV10": 2.17, "PBEsol": 1.91, "RPBE": 1.86}}, "agreement": "r²SCAN, r²SCAN+rVV10, PBEsol and RPBE put the static binding energy from 1.86 to 2.17 eV, a spread of 14% of r²SCAN's value.", "log₁₀ of the vacancies per host atom that would trap half of the guests": {"100 °C": {"r²SCAN": -29.2, "r²SCAN+rVV10": -29.6, "PBEsol": -26.1, "RPBE": -25.4}, "400 °C": {"r²SCAN": -16.3, "r²SCAN+rVV10": -16.5, "PBEsol": -14.6, "RPBE": -14.2}, "800 °C": {"r²SCAN": -10.3, "r²SCAN+rVV10": -10.4, "PBEsol": -9.2, "RPBE": -9.0}}, "in r²SCAN": {"form": "The guest lies 1.15 Å from the nearest site, which is one of Co. Site with no atom of its own within 0.7 Å: Co (1.2 Å from the guest).", "guest's nearest atoms' distances, Å": {"Co": [1.9], "Al": [1.95, 1.95, 1.95, 1.95]}, "guest's Bader charge, e": -1.68, "guest's Bader volume, Å³": 10.8, "quanta of the guest's vibrations, meV": [47, 47, 60], "relaxation volume, Å³": 2.1, "strain energy of the fixed cell, eV": 0.0, "atoms around the guest (x y z from it, Å)": "Co 0.00 0.00 1.90; Al -1.37 1.37 0.20; Al 1.37 -1.37 0.20; Al -1.37 -1.37 0.20; Al 1.37 1.37 0.20; Co -2.90 0.00 -1.17; Co 0.00 -2.90 -1.17; Co 0.00 2.90 -1.17; Co 2.90 0.00 -1.17; Al -1.37 -1.37 -2.53; Al 1.37 1.37 -2.53; Al -1.37 1.37 -2.53; Al 1.37 -1.37 -2.53; Co 2.81 0.00 1.67; Co 0.00 2.81 1.67; Co 0.00 -2.81 1.67; Co -2.81 0.00 1.67"}}}, "notes_on_the_results": {"doubts": ["With spin, PBEsol puts the guest at the Al vacancy 0.10 eV lower, with moments of up to 1.48 μB. That isn't counted, and the other functionals might gain more."]}, "run_times": ["a perfect crystal, relaxed in r²SCAN in VASP, 4 runs (1 to 2 atoms): 50 to 189 s each on 32 vCPUs (AMD EPYC, Intel Xeon).", "a perfect crystal, relaxed in PBEsol in VASP, 3 runs (1 to 2 atoms): 21 to 140 s each on 32 vCPUs (AMD EPYC).", "a perfect crystal, relaxed in RPBE in VASP, 3 runs (1 to 2 atoms): 27 to 172 s each on 32 vCPUs (AMD EPYC).", "a perfect crystal, relaxed in r²SCAN+rVV10 in VASP, 3 runs (1 to 2 atoms): 52 to 237 s each on 32 vCPUs (AMD EPYC).", "a reference gas, relaxed in r²SCAN in VASP, with its vibrations, 3 runs (2 to 3 atoms): 197 to 478 s each on 16 vCPUs (AMD EPYC).", "a reference gas, relaxed in PBEsol in VASP, with its vibrations, 3 runs (2 to 3 atoms): 195 to 297 s each on 16 vCPUs (AMD EPYC, Intel Xeon).", "a reference gas, relaxed in RPBE in VASP, with its vibrations, 3 runs (2 to 3 atoms): 90 to 297 s each on 16 vCPUs (AMD EPYC, Intel Xeon).", "a reference gas, relaxed in r²SCAN+rVV10 in VASP, with its vibrations, 3 runs (2 to 3 atoms): 550 to 1,077 s each on 16 vCPUs (AMD EPYC).", "single points in r²SCAN and r²SCAN+rVV10 in VASP, with Bader charges by critic2, and r²SCAN's levels on the fine mesh, 7 runs (107 to 109 atoms): 1,360 to 4,715 s each on 32 vCPUs (AMD EPYC, Intel Xeon).", "a PBEsol single point in VASP, on the coarse mesh, 7 runs (107 to 109 atoms): 536 to 937 s each on 16 vCPUs (AMD EPYC, Intel Xeon).", "a RPBE single point in VASP, on the coarse mesh, 7 runs (107 to 109 atoms): 557 to 975 s each on 16 vCPUs (AMD EPYC, Intel Xeon).", "a search for forms and paths with the learned potential PET-MAD-S 1.6, which only proposes structures (109 atoms): 1,669 s on 8 vCPUs (Intel Xeon).", "a search for forms and paths with the learned potential PET-OMAD-S 1.0, which only proposes structures (109 atoms): 917 s on 8 vCPUs (AMD EPYC).", "the choice of the next runs, with any further paths from the learned potential PET-MAD-S 1.6, 6 runs: 1 to 589 s each on 4 vCPUs (AMD EPYC, Intel Xeon).", "a r²SCAN single point in VASP, to screen a proposed structure, 12 runs (107 to 109 atoms): 763 to 1,456 s each on 16 vCPUs (AMD EPYC, Intel Xeon).", "a r²SCAN relaxation in VASP, with the guest's force constants, 4 runs (108 to 109 atoms): 1,942 to 5,300 s each on 32 vCPUs (AMD EPYC).", "a r²SCAN search for a saddle in VASP, with the guest's force constants and a descent to its ends, 4 runs (109 atoms): 1,862 to 8,953 s each on 32 vCPUs (AMD EPYC, Intel Xeon).", "a r²SCAN search for a saddle in VASP, from an elastic band, with the guest's force constants and a descent to its ends (109 atoms): 12,230 s on 32 vCPUs (AMD EPYC).", "PBEsol single points in VASP, with and without spin, 4 runs (108 to 109 atoms): 1,265 to 2,784 s each on 16 vCPUs (AMD EPYC, Intel Xeon).", "a search for single sites' forms with the learned potential PET-MAD-S 1.6, which only proposes structures, 2 runs (107 atoms): 185 to 326 s each on 4 vCPUs (AMD EPYC).", "a search for single sites' forms with the learned potential PET-OMat-S 1.0, which only proposes structures, 2 runs (107 atoms): 152 to 244 s each on 4 vCPUs (AMD EPYC).", "a r²SCAN relaxation in VASP, 3 runs (107 atoms): 760 to 1,330 s each on 32 vCPUs (AMD EPYC).", "a search for the guest's forms at a vacancy with the learned potential PET-MAD-S 1.6, which only proposes structures, 4 runs (108 atoms): 132 to 391 s each on 8 vCPUs (AMD EPYC, Intel Xeon).", "a search for the guest's forms at a vacancy with the learned potential PET-OMAD-S 1.0, which only proposes structures, 2 runs (108 atoms): 146 to 156 s each on 8 vCPUs (AMD EPYC)."]}